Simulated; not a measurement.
{"subject": "Diffusion of C in place of Si, with one Si vacancy, along the Σ11 (113)[1-10] symmetric tilt boundary of NiSi2 (fluorite)", "series": ["Vacancies, alone or with a guest, diffusing along the Σ11 (113)[1-10] symmetric tilt boundary of NiSi2 (fluorite), in which the moving element changes", "Diffusion of C in place of Si, with one Si vacancy, along grain boundaries of NiSi2 (fluorite), in which the boundary changes"], "method": "Plane-wave PAW r²SCAN, at a cutoff of 480 eV, with no spin–orbit coupling, zero-point energy, tunnelling or entropy. The periodic cell has 126 sites and one defect, 8.5 Å from its images. Its size is fixed, as are the atoms at its second boundary, 11.7 Å away. The perfect crystal's cell has 96 sites, and meshes that are about as dense. A learned potential proposed the defect's forms and the hops between them, some of several atoms at once, within about 4.5 Å of the boundary. An optimiser of ours then relaxed on r²SCAN's forces the forms that might be lowest, and the forms and saddles of the lowest routes, aiming at 0.03 eV/Å, on 5 k-points and with a Gaussian smearing of 0.25 eV. Those runs had no spin. It passed by those of the host's hops that the potential, corrected by the case's DFT results, put about 0.3 eV or more under their route's top. For some lesser hop it found only a path that stays under the route's top, and no saddle. Hops in which atoms pass from site to site in a ring round the cell, or that take an antisite about half its width from the rest of the defect, were left out. Each relaxed hop was traced from end to end, in steps that move no atom by more than about 1 Å, so a short one may have no points but its ends and its top. No frequencies were calculated. Each energy is a single point on 35 k-points, with a search for lower electronic states, extrapolated from a smearing of 0.15 eV. There the program solves a few k-points and interpolates to the rest, and the search's trials take a coarser mesh. The other methods are such single points on r²SCAN's deciding structures, on 35 k-points, scaled to their own volume of NiSi2: PBEsol (390 eV, lengths × 1.0007) and RPBE (390 eV, lengths × 1.0174). Lengths, charges and moments are r²SCAN's. A route is a chain of hops that carries C on without end, at least partly along the named direction, and its migration barrier is its highest point over that defect's lowest form. A guest and its vacancy or extra atom travel together, within about half the cell's width, so routes on which they part are left out. Of the host's atoms only Si was sent from site to site, so forms and routes with antisites weren't sought, though any that turned up count. They could raise or lower the barrier. Each migration barrier counts from the lowest state in its own cell, so where the boundary binds the mover it can have a higher one than the crystal and still carry more.", "known_errors": "In random cases without a gap, a second search, twice as hard and on another potential, changed the easiest direction's value by 0.03 eV on average (2% of the mean value), and by over 0.1 eV in 4 of 32, and the other direction's by 0.02 eV on average (1% of the mean value), and by over 0.1 eV in 3 of 32. In tests, mostly of metals' grain boundaries, a new search in a cell of about twice the area changed the easiest direction's value by 0.15 eV on average (8% of the mean value), and by over 0.1 eV in 7 of 12, and the other direction's by 0.13 eV on average (6% of the mean value), and by over 0.1 eV in 3 of 11. One ordered boundary or interface at 0 K isn't a real one, which is more disordered and has many routes. ", "lab_check": "Too few measurements could be compared to pass or fail our migration barriers in conducting compounds. The mean error of r²SCAN was 1.56 eV for 3 loosely measured activation energies of guests in films of TiN (205% of their size, with all of ours too high). Such measurements disagree widely, and a film may have open gaps between its grains.", "clean_boundary": {"method": "r²SCAN", "crystal": "fluorite", "sigma": 11, "disorientation_deg": 50.48, "energy_J_m2": 0.734, "excess_volume_A": 0.31, "work_of_separation_J_m2": 2.15, "roomiest_hole_radius_A": 2.31, "roomiest_hole_radius_in_the_bulk_A": 2.33, "repeat_in_coincidence_cells": 1, "found_by": "A search of 2,707 trials on interatomic potentials, ranked by the learned PET-MAD, varied the grains' slide, the boundary's number of atoms and its repeat, at the crystal's composition. r²SCAN relaxed the lowest candidates, and this is the lowest of those that ended soundly, or the simplest that ties with it.", "parted_faces": "That work of separation is to the faces that its cut leaves. "}, "doubts": ["Some of these results are doubtful; see the notes after them."], "in_the_perfect_crystal": [{"defect": "C in place of Si, with one Si vacancy", "searched": {"PET-MAD": {"starts": 109, "forms": 60, "paths": 374}, "r²SCAN": {"forms": 17, "paths": 16, "further_tops_looked_at": 40}}, "forms": [{"form": "A", "C": {"neighbours_A": {"Si": [1.87, 1.96, 1.99, 2.1], "Ni": [2.08]}, "next_atom_beyond_those_A": 2.86, "Voronoi_volume_A3": 10.6, "from_the_nearest_Si_site_A": 1.65, "Bader_charge_e": -2.45}, "antisites": ["Ni on Si, 3.8 Å from the empty site"], "atoms_between_sites": ["C"], "element_of_the_empty_site": "Si", "emptiest_Si_site_before_it_was_emptied": {"neighbours_A": {"Ni": [2.33, 2.33, 2.33, 2.33], "Si": [2.69, 2.69, 2.69, 2.69, 2.69, 2.69]}, "next_atom_beyond_those_A": 3.81, "Voronoi_volume_A3": 14.0}, "nearest_atom_to_that_site_now_A": 0.54, "C_to_that_A": 2.58, "host_atoms_well_off_their_sites": 1, "over_the_lowest_form_eV": {"r²SCAN": 0.0}}, {"form": "B", "C": {"neighbours_A": {"Si": [1.9, 1.9], "Ni": [2.03, 2.04]}, "next_atom_beyond_those_A": 2.59, "Voronoi_volume_A3": 12.8, "from_the_nearest_Si_site_A": 1.54, "Bader_charge_e": -1.7}, "emptiest_Si_site_before_it_was_emptied": {"neighbours_A": {"Ni": [2.33, 2.33, 2.33, 2.33], "Si": [2.69, 2.69, 2.69, 2.69, 2.69, 2.69]}, "next_atom_beyond_those_A": 3.81, "Voronoi_volume_A3": 14.0}, "nearest_atom_to_that_site_now_A": 1.54, "C_to_that_A": 1.54, "over_the_lowest_form_eV": {"r²SCAN": 1.29}}, {"form": "C", "C": {"neighbours_A": {"Ni": [2.01, 2.03, 2.06], "Si": [2.34, 2.39]}, "next_atom_beyond_those_A": 3.02, "Voronoi_volume_A3": 13.6, "from_the_nearest_Si_site_A": 0.63, "Bader_charge_e": -0.77, "moment_muB": 0.3}, "emptiest_Si_site_before_it_was_emptied": {"neighbours_A": {"Ni": [2.33, 2.33, 2.33, 2.33], "Si": [2.69, 2.69, 2.69, 2.69, 2.69, 2.69]}, "next_atom_beyond_those_A": 3.81, "Voronoi_volume_A3": 14.0}, "nearest_atom_to_that_site_now_A": 2.27, "C_to_that_A": 2.41, "over_the_lowest_form_eV": {"r²SCAN": 1.34}}], "main_hops": [{"hop": 1, "between_forms": ["C", "C"], "atoms_that_move_A": [["C", 1.06]], "C_at_the_top": {"neighbours_A": {"Si": [1.95, 1.95], "Ni": [2.19, 2.2, 2.2]}, "next_atom_beyond_those_A": 2.97, "Voronoi_volume_A3": 13.1, "Bader_charge_e": -1.64}, "top": "Its higher end, as no barrier was found between the two.", "top_over_its_two_ends_eV": {"r²SCAN": [0.03, 0.03]}, "top_over_the_lowest_form_eV": {"r²SCAN": 1.38}}, {"hop": 2, "between_forms": ["B", "C"], "atoms_that_move_A": [["C", 1.03]], "C_at_the_top": {"neighbours_A": {"Si": [1.89, 2.09], "Ni": [1.95, 2.2]}, "next_atom_beyond_those_A": 2.64, "Voronoi_volume_A3": 13.4, "Bader_charge_e": -1.46}, "top_over_its_two_ends_eV": {"r²SCAN": [0.13, 0.09]}, "top_over_the_lowest_form_eV": {"r²SCAN": 1.43}}], "lowest_route_in_any_direction": {"hops_in_a_repeat": 11, "repeat_A": 3.8, "highest_hop": 2, "migration_barrier_eV": {"r²SCAN": 1.43, "PBEsol": 1.44, "RPBE": 1.33}}}], "at_the_boundary": [{"defect": "C in place of Si, with one Si vacancy", "searched": {"PET-MAD": {"starts": 528, "forms": 443, "paths": 544}, "r²SCAN": {"forms": 39, "paths": 18, "further_tops_looked_at": 48}}, "forms": [{"form": "A", "C": {"height_A": 2.36, "neighbours_A": {"Si": [1.85, 1.91, 1.91, 1.91]}, "next_atom_beyond_those_A": 2.88, "Voronoi_volume_A3": 11.7, "from_the_nearest_Si_site_A": 1.63, "Bader_charge_e": -2.71}, "antisites": ["C on Ni, 5.5 Å from the empty site", "Ni on Si, 4.8 Å from the empty site"], "atoms_between_sites": ["Si", "Si", "Si", "Si", "Si"], "element_of_the_empty_site": "Si", "emptiest_Si_site_before_it_was_emptied": {"height_A": 0.0, "neighbours_A": {"Ni": [2.29, 2.29, 2.5], "Si": [2.4, 2.45, 2.54, 2.54]}, "next_atom_beyond_those_A": 3.35, "Voronoi_volume_A3": 15.3}, "nearest_atom_to_that_site_now_A": 0.63, "C_to_that_A": 2.9, "host_atoms_well_off_their_sites": 5, "over_the_lowest_form_eV": {"r²SCAN": 0.0}}, {"form": "B", "C": {"height_A": 2.34, "neighbours_A": {"Si": [1.85, 1.9, 1.92, 1.93]}, "next_atom_beyond_those_A": 2.92, "Voronoi_volume_A3": 11.7, "from_the_nearest_Si_site_A": 1.64, "Bader_charge_e": -2.7}, "antisites": ["C on Ni, 3.8 Å from the empty site", "Ni on Si, 3.8 Å from the empty site"], "atoms_between_sites": ["Si", "Si", "Si", "Si"], "element_of_the_empty_site": "Si", "emptiest_Si_site_before_it_was_emptied": {"height_A": 0.0, "neighbours_A": {"Ni": [2.29, 2.29, 2.5], "Si": [2.4, 2.45, 2.54, 2.54]}, "next_atom_beyond_those_A": 3.35, "Voronoi_volume_A3": 15.3}, "nearest_atom_to_that_site_now_A": 1.99, "C_to_that_A": 4.22, "host_atoms_well_off_their_sites": 4, "over_the_lowest_form_eV": {"r²SCAN": 0.03}}, {"form": "C", "C": {"height_A": 0.09, "neighbours_A": {"Si": [1.84, 1.86], "Ni": [2.01, 2.05]}, "next_atom_beyond_those_A": 2.93, "Voronoi_volume_A3": 11.9, "from_the_nearest_Si_site_A": 0.6, "Bader_charge_e": -1.87}, "emptiest_Si_site_before_it_was_emptied": {"height_A": 0.0, "neighbours_A": {"Ni": [2.29, 2.29, 2.5], "Si": [2.4, 2.45, 2.54, 2.54]}, "next_atom_beyond_those_A": 3.35, "Voronoi_volume_A3": 15.3}, "nearest_atom_to_that_site_now_A": 2.03, "C_to_that_A": 4.07, "host_atoms_well_off_their_sites": 1, "over_the_lowest_form_eV": {"r²SCAN": 1.29}}, {"form": "D", "C": {"height_A": 0.06, "neighbours_A": {"Si": [1.9, 1.98, 2.05], "Ni": [2.09, 2.13, 2.16]}, "next_atom_beyond_those_A": 3.09, "Voronoi_volume_A3": 11.0, "from_the_nearest_Si_site_A": 1.85, "Bader_charge_e": -1.99}, "emptiest_Si_site_before_it_was_emptied": {"height_A": 0.0, "neighbours_A": {"Ni": [2.29, 2.29, 2.5], "Si": [2.4, 2.45, 2.54, 2.54]}, "next_atom_beyond_those_A": 3.35, "Voronoi_volume_A3": 15.3}, "nearest_atom_to_that_site_now_A": 1.86, "C_to_that_A": 4.37, "host_atoms_well_off_their_sites": 3, "over_the_lowest_form_eV": {"r²SCAN": 1.64}}, {"form": "E", "C": {"height_A": 1.2, "neighbours_A": {"Si": [1.88, 1.95, 1.96], "Ni": [2.04, 2.13]}, "next_atom_beyond_those_A": 2.98, "Voronoi_volume_A3": 10.4, "from_the_nearest_Si_site_A": 1.26, "Bader_charge_e": -2.19}, "emptiest_Si_site_before_it_was_emptied": {"height_A": 0.0, "neighbours_A": {"Ni": [2.29, 2.29, 2.5], "Si": [2.4, 2.45, 2.54, 2.54]}, "next_atom_beyond_those_A": 3.35, "Voronoi_volume_A3": 15.3}, "nearest_atom_to_that_site_now_A": 1.95, "C_to_that_A": 4.57, "host_atoms_well_off_their_sites": 1, "over_the_lowest_form_eV": {"r²SCAN": 1.87}}, {"form": "F", "C": {"height_A": 0.0, "neighbours_A": {"Si": [1.8, 1.8], "Ni": [2.0, 2.03]}, "next_atom_beyond_those_A": 2.89, "Voronoi_volume_A3": 12.0, "from_the_nearest_Si_site_A": 1.7, "Bader_charge_e": -2.13}, "emptiest_Si_site_before_it_was_emptied": {"height_A": 0.0, "neighbours_A": {"Ni": [2.29, 2.29, 2.5], "Si": [2.4, 2.45, 2.54, 2.54]}, "next_atom_beyond_those_A": 3.35, "Voronoi_volume_A3": 15.3}, "nearest_atom_to_that_site_now_A": 2.14, "C_to_that_A": 4.37, "over_the_lowest_form_eV": {"r²SCAN": 2.97}}], "main_hops": [{"hop": 1, "between_forms": ["E", "D"], "atoms_that_move_A": [["C", 2.11]], "C_at_the_top": {"height_A": 1.11, "neighbours_A": {"Si": [1.94, 2.11, 2.37], "Ni": [2.09, 2.1, 2.29]}, "next_atom_beyond_those_A": 2.65, "Voronoi_volume_A3": 11.0, "Bader_charge_e": -1.54}, "top_over_its_two_ends_eV": {"r²SCAN": [0.21, 0.43]}, "top_over_the_lowest_form_eV": {"r²SCAN": 2.07}}, {"hop": 2, "between_forms": ["C", "F"], "atoms_that_move_A": [["C", 2.76], ["Si", 1.03]], "C_at_the_top": {"height_A": 0.04, "neighbours_A": {"Ni": [1.9], "Si": [1.99, 2.0, 2.01, 2.18]}, "next_atom_beyond_those_A": 2.73, "Voronoi_volume_A3": 11.4, "Bader_charge_e": -2.22}, "top_over_its_two_ends_eV": {"r²SCAN": [2.24, 0.56]}, "top_over_the_lowest_form_eV": {"r²SCAN": 3.53}}], "lowest_route_along_[1-10]": {"hops_in_a_repeat": 9, "repeat_A": {"[1-10]": 3.81, "[33-2]": 0.0}, "highest_hop": 1, "migration_barrier_eV": {"r²SCAN": 2.07, "PBEsol": 1.75, "RPBE": 2.0}}, "lowest_route_along_[33-2]": {"hops_in_a_repeat": 16, "repeat_A": {"[1-10]": 1.9, "[33-2]": 6.32}, "highest_hop": 2, "migration_barrier_eV": {"r²SCAN": 3.53, "PBEsol": 3.0, "RPBE": 3.07}}}], "result": {"in the perfect crystal": {"migration_barrier_eV": {"r²SCAN": 1.43, "PBEsol": 1.44, "RPBE": 1.33}}, "along [1-10]": {"migration_barrier_eV": {"r²SCAN": 2.07, "PBEsol": 1.75, "RPBE": 2.0}}, "along [33-2]": {"migration_barrier_eV": {"r²SCAN": 3.53, "PBEsol": 3.0, "RPBE": 3.07}}, "segregation_energy_eV_negative_if_bound": {"r²SCAN": -1.61, "PBEsol": -1.58, "RPBE": -1.83}, "easiest_top_over_the_lowest_state_in_the_perfect_crystal_eV": {"r²SCAN": 0.46, "PBEsol": 0.17, "RPBE": 0.17}, "easiest_direction_less_the_perfect_crystal_eV": {"r²SCAN": 0.65, "PBEsol": 0.31, "RPBE": 0.67}, "agreement": "The methods agree on the sign. In r²SCAN, PBEsol and RPBE the migration barrier is higher along the boundary. They span 0.36 eV, or 54% of the largest.", "with_the_segregation_energy_counted": {"about": "That difference plus the segregation energy is the change in the activation energy of the flux that this defect carries, while it's dilute and in equilibrium with the perfect crystal. A strongly bound one soon fills its sites, and then gains less. Another defect may carry more.", "easiest_direction_less_the_perfect_crystal_eV": {"r²SCAN": -0.97, "PBEsol": -1.27, "RPBE": -1.16}, "agreement": "The methods agree on the sign. In r²SCAN, PBEsol and RPBE that flux has a lower activation energy along the boundary. They span 0.30 eV, or 24% of the largest."}, "log10_rates": {"about": "The common logarithm of (kT/h) exp(−E/kT), per second, with that migration barrier as E. The prefactor is assumed, and entropies and correlation are left out, so it may be off by a few powers of ten. It's for a defect that is already there.", "at_100_C": {"easiest direction": {"r²SCAN": -15.1, "PBEsol": -10.7, "RPBE": -14.1, "spread": 4.4}, "perfect crystal": {"r²SCAN": -6.4, "PBEsol": -6.6, "RPBE": -5.1, "spread": 1.5}}, "at_400_C": {"easiest direction": {"r²SCAN": -2.4, "PBEsol": 0.0, "RPBE": -1.8, "spread": 2.4}, "perfect crystal": {"r²SCAN": 2.4, "PBEsol": 2.4, "RPBE": 3.2, "spread": 0.8}}}}, "structures": {"of": "C in place of Si, with one Si vacancy, at the boundary, relaxed in r²SCAN", "cell_A": [[5.7128, -6.3158, 0.0], [5.7128, 6.3158, 0.0], [0.0, 0.0, 23.3645]], "boundary_at_z_A": 11.68, "symbols": "Ni Ni Ni Ni Ni Ni Ni Ni Ni Si Si Si Si Si Si Si Si Si Si Si Si Ni Ni Ni Ni Ni Ni Ni Ni Ni Ni Ni Ni Ni Ni Ni Ni Ni Ni Ni Ni Ni Ni Ni Ni Ni Ni Ni Ni Ni Ni Ni Ni Ni Si Si Si Si Si Si Si Si Si Si Si Si Si Si Si Si Si Si Si Si Si Si Si Si Si Si Si Si Si Si Si Si Si Si Si Si Si Si Si Si Si Si Si Si Si Si Si Si Si Si Si Si Si Si Si Si Si Si Si Si Si Si Si Si Si Si Si Si Si Si C", "lowest_form_A": [[1.74, 0.5, 0.0], [1.96, 3.96, 1.94], [1.96, 3.96, 21.42], [5.55, 0.5, 0.0], [5.77, 3.96, 1.94], [5.77, 3.96, 21.42], [9.36, 0.5, 0.0], [9.58, 3.96, 1.94], [9.58, 3.96, 21.42], [1.29, 2.95, 0.0], [3.23, 4.45, 0.0], [5.58, 6.23, 1.33], [5.58, 6.23, 22.03], [5.1, 2.95, 0.0], [7.04, 4.45, 0.0], [9.38, 6.23, 1.33], [9.38, 6.23, 22.03], [8.91, 2.95, 0.0], [10.85, 4.45, 0.0], [13.19, 6.23, 1.33], [13.19, 6.23, 22.03], [3.8, 1.1, 3.36], [3.82, 4.64, 5.14], [1.9, 1.79, 6.54], [1.92, 5.33, 8.35], [3.7, 2.49, 9.82], [3.88, 6.03, 11.66], [3.68, 2.51, 13.68], [1.87, 5.1, 14.86], [1.92, 1.59, 16.87], [3.81, 4.53, 18.19], [3.8, 1.04, 20.02], [7.58, 1.1, 3.36], [7.61, 4.64, 5.15], [5.7, 1.78, 6.61], [5.71, 5.29, 8.34], [7.71, 2.49, 9.82], [7.53, 6.03, 11.66], [7.72, 2.51, 13.68], [5.7, 5.15, 15.04], [5.69, 1.57, 16.77], [7.61, 4.53, 18.19], [7.58, 1.04, 20.02], [11.4, 1.11, 3.35], [11.43, 4.65, 5.16], [9.5, 1.79, 6.54], [9.5, 5.33, 8.36], [11.42, 2.42, 9.62], [11.42, 6.17, 11.61], [11.42, 3.52, 11.73], [9.55, 5.1, 14.86], [9.47, 1.59, 16.87], [11.42, 4.54, 18.19], [11.4, 1.06, 20.02], [1.87, 1.63, 2.1], [3.84, 3.46, 3.08], [1.9, 5.15, 3.86], [1.89, 0.58, 4.58], [3.81, 2.33, 5.37], [1.91, 4.12, 6.34], [3.81, 5.84, 7.12], [3.79, 1.28, 7.88], [1.9, 3.01, 8.59], [3.79, 4.81, 9.66], [-0.0, 0.22, 10.34], [-0.01, 0.15, 13.07], [3.83, 4.83, 13.67], [1.44, 2.92, 13.49], [3.75, 1.14, 15.49], [3.75, 5.69, 16.19], [1.89, 3.91, 16.92], [3.81, 2.22, 17.98], [1.89, 0.46, 18.82], [1.89, 5.07, 19.44], [3.83, 3.4, 20.28], [1.86, 1.62, 21.26], [5.67, 1.63, 2.09], [7.64, 3.46, 3.08], [5.71, 5.16, 3.86], [5.7, 0.58, 4.62], [7.59, 2.33, 5.37], [5.71, 4.08, 6.36], [7.61, 5.84, 7.13], [7.62, 1.28, 7.88], [5.71, 2.95, 8.72], [7.62, 4.81, 9.66], [3.78, 0.24, 10.4], [4.5, 3.45, 11.72], [6.92, 3.45, 11.72], [3.76, 0.29, 12.96], [7.58, 4.83, 13.67], [5.7, 2.82, 14.72], [7.64, 1.14, 15.49], [7.66, 5.69, 16.19], [5.71, 3.92, 17.01], [7.58, 2.21, 17.98], [5.7, 0.47, 18.77], [5.7, 5.1, 19.47], [7.64, 3.4, 20.28], [5.67, 1.61, 21.27], [9.47, 1.63, 2.1], [11.46, 3.47, 3.08], [9.52, 5.15, 3.86], [9.5, 0.58, 4.58], [11.41, 2.33, 5.35], [9.52, 4.12, 6.34], [11.42, 5.84, 7.17], [11.42, 1.23, 7.76], [9.52, 3.01, 8.59], [11.42, 4.8, 9.72], [7.63, 0.23, 10.4], [9.63, 2.04, 11.1], [13.22, 2.03, 11.1], [7.66, 0.3, 12.96], [11.42, 4.99, 13.49], [9.97, 2.92, 13.48], [11.41, 1.05, 15.73], [11.42, 5.64, 16.14], [9.52, 3.92, 16.92], [11.41, 2.25, 17.96], [9.5, 0.46, 18.82], [9.52, 5.07, 19.44], [11.45, 3.42, 20.28], [9.47, 1.62, 21.26], [-0.01, 1.8, 14.04]], "top_of_the_easiest_route_A": [[1.74, 0.5, 0.0], [1.96, 3.96, 1.94], [1.96, 3.96, 21.42], [5.55, 0.5, 0.0], [5.77, 3.96, 1.94], [5.77, 3.96, 21.42], [9.36, 0.5, 0.0], [9.58, 3.96, 1.94], [9.58, 3.96, 21.42], [1.29, 2.95, 0.0], [3.23, 4.45, 0.0], [5.58, 6.23, 1.33], [5.58, 6.23, 22.03], [5.1, 2.95, 0.0], [7.04, 4.45, 0.0], [9.38, 6.23, 1.33], [9.38, 6.23, 22.03], [8.91, 2.95, 0.0], [10.85, 4.45, 0.0], [13.19, 6.23, 1.33], [13.19, 6.23, 22.03], [3.76, 1.09, 3.4], [3.77, 4.59, 5.17], [1.82, 1.72, 6.66], [1.83, 5.23, 8.37], [3.61, 2.34, 9.84], [3.77, 5.76, 11.69], [3.82, 2.23, 13.51], [1.92, 5.15, 14.98], [1.88, 1.67, 16.67], [3.81, 4.54, 18.19], [3.8, 1.07, 19.95], [7.59, 1.09, 3.41], [7.6, 4.6, 5.18], [5.67, 1.73, 6.63], [5.66, 5.19, 8.39], [7.69, 2.34, 9.82], [7.52, 5.76, 11.66], [7.78, 2.27, 13.53], [5.72, 5.08, 14.95], [5.74, 1.66, 16.7], [7.64, 4.55, 18.19], [7.62, 1.07, 19.95], [11.39, 1.08, 3.37], [11.4, 4.6, 5.17], [9.52, 1.73, 6.66], [9.52, 5.23, 8.38], [11.36, 2.39, 10.14], [11.38, 6.17, 11.79], [11.52, 2.34, 13.24], [9.53, 5.16, 14.98], [9.6, 1.67, 16.68], [11.44, 4.56, 18.18], [11.42, 1.06, 19.98], [1.85, 1.62, 2.11], [3.83, 3.44, 3.09], [1.88, 5.13, 3.88], [1.86, 0.55, 4.64], [3.75, 2.28, 5.44], [1.86, 4.03, 6.38], [3.76, 5.76, 7.16], [3.74, 1.19, 7.9], [1.75, 2.93, 8.76], [3.71, 4.69, 9.61], [-0.06, 0.04, 10.4], [4.32, 3.44, 11.64], [-0.04, 0.02, 12.96], [3.8, 4.6, 13.73], [1.9, 2.86, 14.56], [3.8, 1.1, 15.48], [3.84, 5.7, 16.2], [1.91, 3.97, 16.98], [3.8, 2.24, 17.91], [1.89, 0.5, 18.71], [1.91, 5.1, 19.47], [3.84, 3.42, 20.28], [1.87, 1.62, 21.25], [5.66, 1.62, 2.12], [7.64, 3.44, 3.1], [5.69, 5.12, 3.89], [5.68, 0.54, 4.64], [7.6, 2.29, 5.44], [5.68, 4.03, 6.38], [7.59, 5.75, 7.19], [7.59, 1.19, 7.88], [5.66, 2.85, 8.77], [7.61, 4.65, 9.64], [3.75, 0.09, 10.41], [6.67, 3.06, 11.65], [3.68, -0.03, 12.95], [7.62, 4.58, 13.66], [5.77, 2.72, 14.62], [7.69, 1.1, 15.49], [7.62, 5.69, 16.18], [5.73, 3.97, 17.0], [7.65, 2.24, 17.92], [5.72, 0.5, 18.72], [5.72, 5.1, 19.47], [7.65, 3.42, 20.28], [5.68, 1.62, 21.24], [9.46, 1.62, 2.11], [11.45, 3.44, 3.09], [9.5, 5.13, 3.89], [9.5, 0.55, 4.64], [11.39, 2.28, 5.39], [9.51, 4.04, 6.39], [11.39, 5.78, 7.17], [11.38, 1.2, 8.05], [9.57, 2.93, 8.78], [11.38, 4.73, 9.83], [7.58, 0.1, 10.4], [9.42, 1.81, 11.64], [13.48, 1.79, 11.74], [7.62, 0.03, 12.99], [11.43, 4.64, 13.6], [9.66, 2.88, 14.56], [11.45, 1.13, 15.3], [11.44, 5.69, 16.16], [9.54, 3.98, 16.98], [11.44, 2.25, 17.95], [9.54, 0.5, 18.72], [9.53, 5.1, 19.47], [11.45, 3.42, 20.27], [9.48, 1.62, 21.25], [5.92, 1.68, 12.79]]}, "notes_on_the_results": {"doubts": ["For C in place of Si, with one Si vacancy, at the boundary: its lowest form has an atom on another element's site, and might come apart. Such forms weren't sought systematically, so other cells may have one that was missed. In r²SCAN, at the relaxations' settings, it lies 0.29 eV under the lowest relaxed form with none, from which its barriers would be that much lower. The relaxed hops of its routes don't pass that form, so its barriers assume equilibrium between the forms, and leaving it may take more.", "For C in place of Si, with one Si vacancy, in the perfect crystal: its lowest form has an atom on another element's site, and might come apart. Such forms weren't sought systematically, so other cells may have one that was missed. In r²SCAN, at the relaxations' settings, it lies 0.67 eV under the lowest relaxed form with none, from which its barriers would be that much lower. Its routes don't pass that form, so its barriers assume equilibrium between the forms, and leaving it may take more."]}, "run_times": ["search for forms and paths on the learned potential PET-MAD (125 atoms): 8,540 s on 16 vCPUs (AMD EPYC).", "r²SCAN relaxations of forms, paths and saddles in the DFT code, 17 runs (125 atoms): 12 to 182 s each on one H100.", "force constants on the learned potential PET-MAD, from which DFT's optimiser starts, 14 runs (125 atoms): 37 to 237 s each on 8 vCPUs (AMD EPYC, Intel Xeon).", "search for forms and paths on the learned potential PET-MAD, 26 runs (95 to 125 atoms): 6 to 2,642 s each on 8 vCPUs (AMD EPYC, Intel Xeon).", "r²SCAN single point, with a search for lower electronic states, in the DFT code, 8 runs (125 atoms): 30 to 47 s each on one H100.", "PBEsol stresses of the perfect crystal, for its lattice, in the DFT code (3 atoms): 6 s on 16 vCPUs (AMD EPYC).", "PBEsol single point, with a search for lower electronic states, in the DFT code, 5 runs (125 to 126 atoms): 17 to 26 s each on one H100.", "RPBE stresses of the perfect crystal, for its lattice, in the DFT code (3 atoms): 6 s on 16 vCPUs (AMD EPYC).", "RPBE single point, with a search for lower electronic states, in the DFT code, 5 runs (125 to 126 atoms): 17 to 20 s each on one H100.", "r²SCAN single point, with a search for lower electronic states, in the DFT code (126 atoms): 26 s on one H200.", "r²SCAN relaxations of forms, paths and saddles in the DFT code, 33 runs (95 atoms): 140 to 1,692 s each on 8 vCPUs (AMD EPYC, AMD EPYC 9755, Intel Xeon).", "r²SCAN single point, with a search for lower electronic states, in the DFT code, 6 runs (95 to 96 atoms): 488 to 1,487 s each on 8 vCPUs (AMD EPYC, AMD EPYC 9755).", "PBEsol single point, with a search for lower electronic states, in the DFT code, 4 runs (95 to 96 atoms): 179 to 258 s each on 8 vCPUs (AMD EPYC, AMD EPYC 9755).", "RPBE single point, with a search for lower electronic states, in the DFT code, 4 runs (95 to 96 atoms): 212 to 313 s each on 8 vCPUs (AMD EPYC, AMD EPYC 9755)."]}